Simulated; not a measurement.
{"title": "Ordered monolayers of R–SO₃H (R = dodecyl) on bare β-Ga₂O₃(010)", "method": "Plane-wave PAW DFT in VASP 6.6.1, at 0 K with no vibrations. rev-vdW-DF2 relaxed the structures, and r²SCAN+rVV10, optB88-vdW and BEEF-vdW are single points on those. The three vdW-DFs use VASP's recommended PAW datasets at 500 eV, and r²SCAN+rVV10 harder ones at 600 eV. The single points have real-space projectors, a dipole correction and on a metal a finer mesh of k-points than the relaxations. Smearing is Gaussian, of 0.15 eV on a metal and otherwise 0.03, and energies are extrapolated to none. At each density, rigid molecules with extended chains were packed from random starts, the learned potential PET-MAD-S with D3 relaxed and varied the best of those, and DFT relaxed the lowest few. The free molecule is the lowest of up to four conformers, with its chain extended. A second search on the potential began from the lowest arrangements of the heads and their protons that it had found with ethyl tails.", "known_errors": "This kind of calculation missed our marks against measured monolayers, each of which was compared at its measured density, or else at the one with the lowest energy per molecule. For 33 layers the change of work function was off by 0.5 to 0.6 eV (69 to 87%, by the functional), mostly too negative, which is about as poor as guessing one value. Only 8 of those were measured from a clean face, and there rev-vdW-DF2 was off by 0.4 eV (56%). The tilts of 22 were off by 23° (109%), mostly too large. The thicknesses of 13 were off by 18%, and the densities of 18 by 19%, both mostly too small. The energies are unchecked. A second, harder search of 55 random layers found a packing over 0.1 eV lower for 3 of them, by up to 0.3 eV (16%). It moved their changes of work function, which depend strongly on the packing, by about 0.14 eV (12%) on average, and by up to 1.6 eV. Finer k-points moved 16 layers' energies by at most 0.02 eV (0.3% on average). The layer is a perfect crystal with at most three molecules in its cell, on a flat face. So small a cell can space the heads unevenly, which overstates a layer's crowding. A real layer has disordered chains, domains and pinholes, and may rebuild the face, as thiolates do on Cu, Ag and Au by binding adatoms. The search started from the stated form of the head, with acidic protons free to move, so another form may be lower. No barrier to forming the layer, or to its falling apart, was calculated. The energies leave out the entropy that a gas loses on binding, and any solvent, so they don't by themselves say which density forms. ", "face": {"name": "bare β-Ga₂O₃(010)", "made": "The slab was cut from the bulk crystal, with 6 planes, of which the lowest 2 are held. Its back is bare and relaxed. It keeps the lattice constants of r²SCAN+rVV10, and was relaxed again in each layer's own cell.", "known_error": "The values are for the face as it was prepared, unless a doubt says otherwise. "}, "molecule": {"formula": "C₁₂H₂₆O₃S", "smiles": "OS(=O)(=O)CCCCCCCCCCCC", "R": "dodecyl"}, "equation": "R–SO₃H → RSO₃* + H*", "notation": "* marks what is on the face, and a negative energy is downhill from the clean face and the gas. The H* is on one of the face's anions. A tilt is from the face's normal, and the thickness runs from the clean face's highest atom to each molecule's highest, both other than H, and is averaged over the cell's molecules. The change of work function is that of the vacuum level over the face, against that under the slab. It leaves out band bending.", "layers": [{"molecules_per_nm²": 4.37, "area_per_molecule_Å²": 22.9, "molecules_in_the_cell": 3, "k_points": "2×3", "energy_of_the_equation_per_molecule_eV": {"rev-vdW-DF2": -3.59, "r²SCAN+rVV10": -3.95, "optB88-vdW": -4.16}, "energy_per_area_in_rev-vdW-DF2_eV_per_nm²": -15.7, "tilt_of_each_tail_degrees": [36, 36, 37], "thickness_Å": 14.8, "gauche_bonds_within_the_cell's_tails": 0, "each_molecule's_bonds_to_the_face_Å": ["O–Ga 2.02", "O–Ga 2.03", "O–Ga 1.92, O–Ga 1.92"], "packings_relaxed_with_the_potential": 480, "DFT's_other_packings_above_it_eV_per_molecule": [0.01, 0.08]}, {"molecules_per_nm²": 2.91, "area_per_molecule_Å²": 34.4, "molecules_in_the_cell": 2, "k_points": "2×3", "energy_of_the_equation_per_molecule_eV": {"rev-vdW-DF2": -3.77, "r²SCAN+rVV10": -4.13, "optB88-vdW": -4.31}, "energy_per_area_in_rev-vdW-DF2_eV_per_nm²": -11.0, "tilt_of_each_tail_degrees": [58, 56], "thickness_Å": 11.0, "gauche_bonds_within_the_cell's_tails": 0, "each_molecule's_bonds_to_the_face_Å": ["O–Ga 1.89, O–Ga 1.94", "O–Ga 1.94"], "packings_relaxed_with_the_potential": 464, "DFT's_other_packings_above_it_eV_per_molecule": [0.04, 0.1]}, {"molecules_per_nm²": 1.46, "area_per_molecule_Å²": 68.7, "molecules_in_the_cell": 1, "k_points": "2×3", "energy_of_the_equation_per_molecule_eV": {"rev-vdW-DF2": -4.16, "r²SCAN+rVV10": -4.61, "optB88-vdW": -4.69}, "energy_per_area_in_rev-vdW-DF2_eV_per_nm²": -6.0, "tilt_of_each_tail_degrees": [75], "thickness_Å": 6.7, "gauche_bonds_within_the_cell's_tails": 0, "each_molecule's_bonds_to_the_face_Å": ["O–Ga 1.92, O–Ga 1.98"], "packings_relaxed_with_the_potential": 240, "DFT's_other_packings_above_it_eV_per_molecule": [0.09, 0.14]}], "between_the_densities": {"molecules_per_nm²_with_the_lowest_energy_per_molecule": {"rev-vdW-DF2": 1.46, "r²SCAN+rVV10": 1.46, "optB88-vdW": 1.46, "BEEF-vdW": 1.46}, "one_density_is_within_0.05_eV_of_the_lowest_in_every_method": true, "energy_of_each_added_molecule_eV": {"from 1.46 to 2.91 per nm²": {"rev-vdW-DF2": -3.4, "r²SCAN+rVV10": -3.7, "BEEF-vdW": -2.9}}, "note": "An added molecule's energy is a small difference between two layers, which magnifies their errors several times."}, "structure_of_one_layer": {"molecules_per_nm²": 4.37, "cell_Å": [[2.884, 11.854, 0.0], [-5.797, 0.0, 0.0], [0.0, 0.0, 48.0]], "atoms_Å": ["Ga -2.88 7.38 1.37 held", "Ga -0.05 4.48 1.37 held", "Ga 1.46 10.06 1.40 held", "Ga -4.38 1.80 1.40 held", "O -1.26 7.88 1.00 held", "O -1.66 3.98 1.00 held", "O 1.37 8.22 1.04 held", "O -4.30 3.64 1.04 held", "O -4.34 0.07 1.01 held", "O 1.42 11.79 1.01 held", "Ga -1.46 0.98 2.49 held", "Ga -1.47 10.88 2.49 held", "Ga -2.79 4.06 2.47 held", "Ga -0.13 7.80 2.47 held", "O 0.07 2.01 2.72 held", "O -2.99 9.85 2.72 held", "O -2.98 2.07 2.68 held", "O 0.05 9.79 2.68 held", "O 0.10 5.85 2.57 held", "O -3.03 6.01 2.57 held", "Ga -2.93 6.95 4.21", "Ga 0.01 4.91 4.21", "Ga 1.53 9.95 4.25", "Ga -4.46 1.91 4.25", "O -1.30 7.79 4.12", "O -1.62 4.07 4.11", "O 1.29 7.97 4.15", "O -4.22 3.89 4.14", "O -4.31 -0.01 4.13", "O -1.50 0.02 4.14", "Ga -1.44 1.04 5.68", "Ga -1.48 10.82 5.67", "Ga -2.78 4.05 5.67", "Ga -0.14 7.81 5.68", "O 0.15 1.95 5.76", "O -3.08 9.91 5.77", "O -3.01 2.07 5.70", "O 0.09 9.79 5.71", "O 0.06 5.90 5.76", "O -2.98 5.95 5.75", "Ga -2.98 6.89 7.36", "Ga 0.05 4.93 7.34", "Ga 1.46 9.96 7.28", "Ga -4.38 1.90 7.27", "O -1.39 7.81 7.25", "O -1.53 4.01 7.23", "O 1.29 7.98 7.25", "O -4.22 3.87 7.23", "O -1.39 11.82 7.25", "O -1.53 0.04 7.27", "Ga -1.54 1.08 8.80", "Ga -1.39 10.79 8.77", "Ga -2.70 4.04 8.74", "Ga -0.22 7.86 8.74", "O 0.15 1.76 8.76", "O -3.06 10.07 8.76", "O -3.00 2.16 8.74", "O 0.08 9.72 8.72", "O 0.20 6.02 8.89", "O -3.12 5.83 8.86", "O -1.52 3.96 10.37", "S -0.29 3.73 11.21", "O 0.93 3.67 10.37", "O -0.45 2.54 12.03", "C -0.11 5.13 12.30", "C 0.92 4.81 13.39", "C 1.02 5.95 14.41", "C 2.10 5.69 15.46", "C 2.19 6.77 16.53", "C 3.32 6.55 17.54", "C 3.40 7.63 18.61", "C 4.56 7.42 19.59", "C 4.64 8.50 20.67", "C 5.80 8.30 21.64", "C 5.88 9.36 22.73", "C 7.06 9.14 23.69", "H 0.19 5.98 11.68", "H -1.11 5.32 12.70", "H 1.90 4.64 12.93", "H 0.62 3.88 13.91", "H 0.05 6.09 14.91", "H 1.25 6.90 13.88", "H 1.92 4.71 15.95", "H 3.08 5.59 14.95", "H 1.22 6.83 17.07", "H 2.32 7.76 16.05", "H 4.28 6.49 16.99", "H 3.19 5.55 18.02", "H 2.44 7.66 19.18", "H 3.49 8.62 18.13", "H 4.46 6.43 20.07", "H 5.51 7.39 19.03", "H 3.69 8.52 21.24", "H 4.73 9.50 20.19", "H 5.72 7.30 22.11", "H 6.75 8.28 21.07", "H 5.96 10.36 22.27", "H 4.94 9.37 23.31", "H 8.02 9.14 23.14", "H 7.11 9.93 24.46", "H 6.97 8.17 24.21", "O 2.96 6.44 11.73", "S 3.08 7.75 11.12", "O 1.93 8.14 10.26", "O 4.39 7.98 10.38", "C 3.08 8.97 12.43", "C 4.05 8.65 13.56", "C 4.02 9.76 14.62", "C 5.13 9.59 15.66", "C 5.13 10.69 16.73", "C 6.30 10.55 17.71", "C 6.34 11.64 18.78", "C 7.52 11.47 19.74", "C 7.59 12.54 20.82", "C 8.75 12.34 21.79", "C 8.83 13.41 22.89", "C 9.99 13.18 23.85", "H 3.30 9.94 11.95", "H 2.03 8.99 12.76", "H 5.07 8.55 13.16", "H 3.78 7.68 14.02", "H 3.03 9.78 15.11", "H 4.14 10.74 14.12", "H 5.04 8.60 16.15", "H 6.11 9.59 15.14", "H 4.17 10.66 17.29", "H 5.17 11.68 16.25", "H 7.25 10.56 17.14", "H 6.25 9.55 18.19", "H 5.40 11.63 19.35", "H 6.40 12.63 18.30", "H 7.46 10.47 20.22", "H 8.47 11.47 19.16", "H 6.64 12.55 21.39", "H 7.66 13.54 20.35", "H 8.67 11.34 22.26", "H 9.70 12.33 21.23", "H 8.92 14.41 22.42", "H 7.88 13.42 23.45", "H 10.96 13.18 23.32", "H 10.04 13.97 24.62", "H 9.90 12.21 24.37", "O 1.23 12.00 10.48", "S 0.01 11.66 11.31", "O 0.18 10.39 11.97", "O -1.23 11.74 10.44", "C -0.21 12.95 12.52", "C 0.76 12.70 13.68", "C 0.81 13.86 14.67", "C 1.98 13.67 15.65", "C 2.10 14.78 16.70", "C 3.28 14.56 17.65", "C 3.41 15.64 18.72", "C 4.57 15.40 19.68", "C 4.70 16.47 20.77", "C 5.85 16.23 21.73", "C 5.96 17.28 22.84", "C 7.11 17.03 23.80", "H -0.02 13.90 11.99", "H -1.27 12.91 12.80", "H 1.77 12.55 13.26", "H 0.48 11.77 14.19", "H -0.14 13.93 15.23", "H 0.94 14.81 14.13", "H 1.88 12.70 16.16", "H 2.92 13.61 15.07", "H 1.16 14.85 17.28", "H 2.22 15.76 16.19", "H 4.22 14.50 17.07", "H 3.17 13.57 18.14", "H 2.47 15.70 19.30", "H 3.53 16.63 18.23", "H 4.46 14.41 20.16", "H 5.52 15.35 19.11", "H 3.75 16.52 21.33", "H 4.82 17.47 20.29", "H 5.75 15.23 22.19", "H 6.81 16.20 21.17", "H 6.07 18.28 22.38", "H 5.00 17.31 23.40", "H 8.08 17.00 23.27", "H 7.18 17.81 24.58", "H 7.00 16.06 24.31", "H -4.55 5.93 9.09", "H 0.50 2.36 9.50", "H -3.37 9.41 9.46"]}, "run_times": ["rev-vdW-DF2 relaxation of a molecule in VASP, with the learned potential PET-MAD-S choosing the steps, 3 runs (42 atoms): 428 to 532 s each on 32 vCPUs (AMD EPYC, Intel Xeon).", "single points of a molecule in VASP, in rev-vdW-DF2, optB88-vdW, BEEF-vdW (42 atoms): 502 s on 32 vCPUs (AMD EPYC).", "single points of a molecule in VASP, in r²SCAN+rVV10 (42 atoms): 347 s on 32 vCPUs (AMD EPYC).", "search over packings with the learned potential PET-MAD-S and D3, 12 runs (84 to 186 atoms): 821 to 2,379 s each on 32 vCPUs (AMD EPYC, Intel Xeon).", "rev-vdW-DF2 relaxation in VASP, with the learned potential PET-MAD-S choosing the steps, 13 runs (60 to 186 atoms): 797 to 1,887 s each on 32 vCPUs (AMD EPYC, Intel Xeon).", "single points in VASP, in rev-vdW-DF2, optB88-vdW, BEEF-vdW, 4 runs (60 to 186 atoms): 973 to 1,602 s each on 32 vCPUs (AMD EPYC).", "single points in VASP, in r²SCAN+rVV10, 4 runs (60 to 186 atoms): 3,939 to 5,632 s each on 32 vCPUs (AMD EPYC, Intel Xeon).", "single points in VASP, in rev-vdW-DF2, with spin, 3 runs (102 to 186 atoms): 1,006 to 1,385 s each on 32 vCPUs (AMD EPYC, Intel Xeon).", "search over packings with the learned potential PET-MAD-S and D3, 6 runs (72 to 102 atoms): 344 to 1,153 s each on 16 vCPUs (AMD EPYC, Intel Xeon)."]}